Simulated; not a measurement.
{"film": "amorphous Ga–Zn oxide (Ga:Zn = 2:1)", "defect": "one H in an oxygen vacancy", "series": "Single H atoms in oxygen vacancies in amorphous Ga–Zn oxide (Ga:Zn = 2:1), from site to site", "method": "Plane-wave PAW DFT in our DFT code, at the one k-point (¼, ¼, ¼) and at the film's own fixed lattice. r²SCAN found the structures, with the middle of a smooth cutoff at 330 eV in the searches and then at 540 eV. HSE06, DD-PBE0 and HISS are single points at those structures, at 510 eV. DD-PBE0 has 1/ε∞ = 0.313 of exact exchange, by the film's calculated ε∞, and HISS is a double range-separated hybrid. An even number of electrons was relaxed without spin, and then tested for a lower magnetic state in r²SCAN, but in the hybrids only at saddles with a narrow gap. \"HSE06, relaxed\" is no single point, but has each structure converged again in HSE06. At each charge DFT relaxed starting structures about the site, and for a full shell that stayed there a learned potential proposed more. The lowest form at the site was taken, which needn't be the lowest in the cell. Where hops were searched, it then settled, step by step, into any lower minimum that it reaches with its electrons kept, either over less than 0.2 eV or, if that minimum is no hop away, by a way no higher than its lowest hop. Values are for the settled form unless they say otherwise. Only forms with the H on metal were searched, and a hydroxyl beside trapped electrons may lie lower. Further electrons count as the defect's if a metal within 4.2 Å of the H has a good share of them, so their trap may be a new bond beside it. Some starts at −1 moved metals or an O by 1 to 3 Å to make room for one, and how fast such a form arises is unknown. The learned potential followed up only the first round of those starts, and only where that gave a new or lower form. A hop moves an O or H by over 1.5 Å to another site, or changes what an H is bonded to. It keeps any trapped electrons at every minimum and saddle on its way, and in r²SCAN has a barrier back of at least 0.15 eV. Its barrier is r²SCAN's highest saddle over the start, with no zero-point energy or correction for images. Where it has several, those within 0.1 eV of that one were tested too, and some lower ones, as where its prefactor is large. Its rate adds the waiting time over any of them that lengthens the wait by a quarter or more in some method. An untested one may still be the slowest. A rate is along that one way, and counts no time in any minimum but the start. A hop's end may fall further. A single hop may be undone, so these aren't the activation energies of diffusion. Climbing-image nudged elastic bands (NEBs) ran towards the likeliest neighbouring minima. A saddle was sought at each hump, and any that converged was relaxed down both sides, until saddles, or NEBs with no hump, joined the two ends, or a few rounds had run. The lowest hops found are given, with each sort of end in turn. Rates are from harmonic transition-state theory with quantum modes and no thermal expansion, times Skodje and Truhlar's tunnelling factor for a parabolic barrier. A prefactor is one saddle's rate divided by exp(−barrier/kT), so it includes the zero-point energy, which the barrier leaves out. Every method's rate has r²SCAN's prefactor, in which any other mode within 15 cm⁻¹ of zero counts as 15. The modes are the whole cell's, at the lower cutoff. Structures and charges are r²SCAN's. In, Ga and Zn count as bonded to O within 2.65, 2.35 and 2.5 Å, and to H within 2.45, 2.2 and 2.25. A bond to O is broken or made if it passes that by 0.15 Å on both sides. Coordinates are in Å from the O, the vacant site, the H or the middle of two H.", "film's_making": "The film is modelled by 8 cubic, periodic and stoichiometric cells of 168 atoms, with no surface and no hydrogen of their own. A learned potential cooled each from a melt, at 10 K/ps from 1,900 to 700 K, at no pressure. r²SCAN relaxed the cells to zero pressure, though a cube keeps a shear stress of about 1 GPa, and aged them: it put a vacancy (neutral, and +2) or a proton at each O, or a hydride beside each metal atom, relaxed, undid that and relaxed again, and kept any form that was over 0.04 eV lower with no O–O or metal–metal bond. A wider search can still find lower ones. A sputtered or ALD film isn't made so, and its structure may differ.", "known_errors": "At 34 sites r²SCAN's search was repeated with twice the effort and another seed. Of their 50 lowest barriers, 37 stayed within 0.05 eV. The rest moved by a median of 24%, and three several-fold, mostly as the defect began in another form. At the full cutoff and with opposite finite differences, 12 hops' r²SCAN prefactors moved by 0.08 of a decade (root mean square; 20%), but the harmonic approximation itself wasn't tested. Converged again in cells eight times as large, in r²SCAN at the lower cutoff, 61 barriers moved by 0.10 eV (root mean square; 12% of their mean), and most where the defect rearranges the film widely. Nine more had saddles whose filled level lay over r²SCAN's conduction edge or within 0.3 eV of it, and at least four of those ionised. Even with their electrons kept at the defect, the nine fell by 25% on average (17% in HSE06 at those structures), and two by over 75%. At the same structures, 31 r²SCAN barriers differed in VASP by 0.05 eV (root mean square; 6%). Against the RPA at the same structures, 36 barriers of defects with H were on average 12% lower in r²SCAN, and 7 to 8% in HSE06 and DD-PBE0, while HISS's scattered by 12%. For 24 of bare vacancies, the root mean square difference was 5% in HSE06 and DD-PBE0, 10% in r²SCAN and 14% in HISS.", "lab_check": "We found no measured barrier or rate that is known to be this defect's, so these values are unchecked. Models of films' anneals and transistors' drift that were built on like calculations have missed their tests against measurements.", "cell": {"atoms": "Ga48 Zn24 O96", "side_Å": 12.83, "film's_density_g/cm³": 5.08}, "site": "cell 1, site 96 (Ga2Zn), an O that was chosen at random, apart from its cell's others", "charges": [{"charge": "+1", "start": {"vacant_O_site_in_the_perfect_film": {"its_metals_(and_how_many_O_each_has)": "Ga at 1.85 Å (4 O), Ga at 1.87 Å (4 O), Zn at 1.98 Å (4 O)", "Bader_charge_e": -1.31, "electron's_potential_energy_over_the_mean_at_O_eV": -0.1}, "hydrogen_is": "H on metal", "hydrogen": [{"nearest_O_Å": 2.624, "its_metals": "Ga at 1.58 Å (3 O)", "Bader_charge_e": -0.42}]}, "search": "36 relaxations at neighbouring places, 31 NEBs and 39 saddles", "hops": [{"hop": "from H on metal to a hydroxyl", "saddles_on_the_way": 1, "H_moves_Å": [1.68], "film's_change": {"furthest_move": "Zn by 0.78 Å", "move_over_0.5_Å": "1 Zn and 1 Ga", "bonds_broken": "2 Zn–O", "bonds_made": "1 Ga–O"}, "saddle": {"its_unstable_mode_moves_most": "H", "hydrogen": [{"nearest_O_Å": 1.195, "next_O_Å": 2.74, "between_those_O_Å": 3.17, "nearest_O's_metals": "Ga at 1.94 Å (4 O), Ga at 1.97 Å (4 O), Zn at 2.07 Å (4 O)", "Bader_charge_e": 0.23}], "atoms_within_3.5_Å_of_the_moving_H_xyz": "H 0.00 0.00 0.00; O -0.82 -0.37 0.79; Ga 0.80 -0.20 -1.64; Ga -1.11 -2.06 -0.18; Ga 0.16 0.01 2.41; O -0.23 -1.98 -1.88; Zn 1.30 2.46 0.30; Zn -2.39 0.83 1.39; O 0.98 1.70 2.15; O 0.22 1.16 -2.85; O 1.10 -1.56 2.48; O -0.50 3.18 -0.40", "imaginary_wavenumber_cm⁻¹": 856}, "end": {"hydrogen_is": "a hydroxyl", "hydrogen": [{"nearest_O_Å": 1.011, "next_O_Å": 2.64, "between_those_O_Å": 2.97, "nearest_O's_metals": "Ga at 1.96 Å (4 O), Zn at 2.07 Å (4 O), Ga at 2.12 Å (5 O)", "Bader_charge_e": 0.49}], "trapped_electrons": {"of_the_highest_filled_level": "Ga with 3 O has 20% (and gains 0.73 e), Zn with 3 O has 16% (and gains 0.41 e)", "closest_of_those_metals": "Ga–Zn at 2.53 Å, against 3.22 in the perfect film"}}, "end_over_the_start_eV": {"r²SCAN": 1.1, "HSE06": 1.12, "DD-PBE0": 1.25, "HISS": 1.46, "HSE06, relaxed": 1.12}, "barrier_eV": {"r²SCAN": 1.45, "HSE06": 1.52, "DD-PBE0": 1.63, "HISS": 1.82, "HSE06, relaxed": 1.52}, "barrier's_range_across_methods": {"eV": 0.38, "percent_of_their_mean": 24}, "zero-point_change_eV": -0.1, "rates": {"100 °C": {"prefactor_THz": 460.0, "log10_of_the_rate_per_second": {"r²SCAN": -4.9, "HSE06": -5.9, "DD-PBE0": -7.4, "HISS": -10.0, "HSE06, relaxed": -5.9}, "range_in_decades": 5.1, "H's_rate_over_D's": 2.3}, "250 °C": {"prefactor_THz": 210.0, "log10_of_the_rate_per_second": {"r²SCAN": 0.4, "HSE06": -0.4, "DD-PBE0": -1.4, "HISS": -3.3, "HSE06, relaxed": -0.4}, "range_in_decades": 3.6, "H's_rate_over_D's": 1.8}, "400 °C": {"prefactor_THz": 150.0, "log10_of_the_rate_per_second": {"r²SCAN": 3.3, "HSE06": 2.8, "DD-PBE0": 1.9, "HISS": 0.5, "HSE06, relaxed": 2.8}, "range_in_decades": 2.8, "H's_rate_over_D's": 1.6}}}, {"hop": "from H on metal to a hydroxyl", "saddles_on_the_way": 2, "H_moves_Å": [2.67], "film's_change": {"furthest_move": "Ga by 1.32 Å", "move_over_0.5_Å": "1 Ga and 1 O", "bonds_broken": "2 Ga–O"}, "saddle": {"its_unstable_mode_moves_most": "H", "hydrogen": [{"nearest_O_Å": 1.451, "its_metals": "Ga at 1.90 Å (3 O), Ga at 2.10 Å (3 O), Zn at 2.19 Å (5 O)", "Bader_charge_e": -0.07}], "atoms_within_3.5_Å_of_the_moving_H_xyz": "H 0.00 0.00 0.00; O 0.37 1.26 -0.62; Ga -0.96 -1.22 -1.10; Ga -0.84 -0.89 1.70; Zn -0.27 1.93 1.00; O 0.67 -1.49 -2.03; O -1.58 0.20 -2.15; O 2.76 0.23 -0.36; O -0.79 0.81 2.63; Ga 2.01 1.71 -1.34; Ga 2.35 -1.39 -1.20; Ga 2.71 0.73 1.41; O -2.62 -1.23 1.26; O -1.97 2.51 0.05; Zn 0.21 0.18 -3.20; O 1.79 -0.21 2.73; Ga -2.14 1.92 -1.65", "imaginary_wavenumber_cm⁻¹": 1312}, "end": {"hydrogen_is": "a hydroxyl", "hydrogen": [{"nearest_O_Å": 0.988, "next_O_Å": 1.66, "between_those_O_Å": 2.63, "nearest_O's_metals": "Ga at 1.85 Å (4 O), Zn at 1.93 Å (4 O)", "Bader_charge_e": 0.59}], "trapped_electrons": {"of_the_highest_filled_level": "Ga with 3 O has 16% (and gains 0.64 e), Ga with 3 O has 15% (and gains 0.58 e), Zn with 4 O has 4% (and gains -0.01 e)", "closest_of_those_metals": "Ga–Ga at 2.54 Å, against 3.22 in the perfect film"}}, "end_over_the_start_eV": {"r²SCAN": -0.17, "HSE06": -0.28, "DD-PBE0": -0.32, "HISS": -0.41, "HSE06, relaxed": -0.28}, "barrier_eV": {"r²SCAN": 1.52, "HSE06": 1.55, "DD-PBE0": 1.58, "HISS": 1.64, "HSE06, relaxed": 1.55}, "barrier's_range_across_methods": {"eV": 0.11, "percent_of_their_mean": 7}, "zero-point_change_eV": -0.06, "rates": {"100 °C": {"prefactor_THz": 310.0, "log10_of_the_rate_per_second": {"r²SCAN": -6.1, "HSE06": -6.4, "DD-PBE0": -6.9, "HISS": -7.6, "HSE06, relaxed": -6.4}, "range_in_decades": 1.5, "H's_rate_over_D's": 4.4}, "250 °C": {"prefactor_THz": 100.0, "log10_of_the_rate_per_second": {"r²SCAN": -0.7, "HSE06": -0.9, "DD-PBE0": -1.2, "HISS": -1.7, "HSE06, relaxed": -0.9}, "range_in_decades": 1.1, "H's_rate_over_D's": 2.3}, "400 °C": {"prefactor_THz": 68.0, "log10_of_the_rate_per_second": {"r²SCAN": 2.4, "HSE06": 2.2, "DD-PBE0": 2.0, "HISS": 1.6, "HSE06, relaxed": 2.2}, "range_in_decades": 0.8, "H's_rate_over_D's": 1.9}}}, {"hop": "H moves among the metals", "saddles_on_the_way": 1, "H_moves_Å": [4.17], "film's_change": {"furthest_move": "Ga by 1.05 Å", "move_over_0.5_Å": "1 Ga"}, "saddle": {"its_unstable_mode_moves_most": "H", "hydrogen": [{"nearest_O_Å": 2.47, "its_metals": "Ga at 1.59 Å (3 O), Zn at 2.14 Å (3 O)", "Bader_charge_e": -0.4}], "atoms_within_3.5_Å_of_the_moving_H_xyz": "H 0.00 0.00 0.00; Ga -0.24 1.56 -0.22; Zn 0.04 -1.74 -1.24; O -2.06 1.34 0.25; O 1.86 -1.64 -0.46; O 1.67 1.84 -0.65; O 0.84 -1.48 2.18; O 0.68 -0.64 -2.64; Ga 2.32 -1.11 1.19; Zn -0.84 -2.37 1.57; Ga -2.30 0.65 1.99; O -0.82 -3.07 -0.18; O -1.55 -0.84 2.72; Zn 2.18 0.66 -2.39; O -0.53 3.35 -0.70", "imaginary_wavenumber_cm⁻¹": 119}, "end": {"hydrogen_is": "H on metal", "hydrogen": [{"nearest_O_Å": 2.181, "its_metals": "Ga at 1.55 Å (3 O), Ga at 2.06 Å (4 O)", "Bader_charge_e": -0.43}]}, "end_over_the_start_eV": {"r²SCAN": 1.25, "HSE06": 1.25, "DD-PBE0": 1.25, "HISS": 1.26, "HSE06, relaxed": 1.25}, "barrier_eV": {"r²SCAN": 1.85, "HSE06": 1.96, "DD-PBE0": 2.0, "HISS": 2.12, "HSE06, relaxed": 1.97}, "barrier's_range_across_methods": {"eV": 0.27, "percent_of_their_mean": 14}, "zero-point_change_eV": -0.05, "rates": {"100 °C": {"prefactor_THz": 99.0, "log10_of_the_rate_per_second": {"r²SCAN": -11.0, "HSE06": -12.5, "DD-PBE0": -13.1, "HISS": -14.6, "HSE06, relaxed": -12.6}, "range_in_decades": 3.6, "H's_rate_over_D's": 1.1}, "250 °C": {"prefactor_THz": 83.0, "log10_of_the_rate_per_second": {"r²SCAN": -3.9, "HSE06": -5.0, "DD-PBE0": -5.4, "HISS": -6.5, "HSE06, relaxed": -5.1}, "range_in_decades": 2.6, "H's_rate_over_D's": 1.1}, "400 °C": {"prefactor_THz": 76.0, "log10_of_the_rate_per_second": {"r²SCAN": 0.0, "HSE06": -0.8, "DD-PBE0": -1.1, "HISS": -2.0, "HSE06, relaxed": -0.9}, "range_in_decades": 2.0, "H's_rate_over_D's": 1.1}}}]}], "note_on_the_runs": "A run of rough relaxations has up to four, with the time of all and the steps of the longest.", "run_times": ["rough r²SCAN relaxations of a search, in our DFT code, 9 runs (168 atoms): 560 to 2,012 s each on 4 vCPUs (AMD EPYC, Intel Xeon).", "rough r²SCAN bands, with their saddles and descents, in our DFT code, 16 runs (168 atoms): 421 to 13,030 s each on 4 vCPUs (AMD EPYC, Intel Xeon).", "rough r²SCAN bands, with their saddles and descents, in our DFT code, 15 runs (168 atoms): 204 to 2,344 s each on 8 vCPUs (AMD EPYC, AMD EPYC 9755, Intel Xeon).", "r²SCAN saddle search and single point, in our DFT code, 3 runs (168 atoms): 13 to 26 s each on one H100.", "single points in HSE06, DD-PBE0, HISS, with the search for lower states, in our DFT code, 6 runs (168 atoms): 1,575 to 1,810 s each on 16 vCPUs (AMD EPYC 9755).", "HSE06 saddle search and single point, in our DFT code, 3 runs (168 atoms): 1,127 to 1,468 s each on 16 vCPUs (AMD EPYC, AMD EPYC 9755).", "r²SCAN relaxation and single point, in our DFT code, 3 runs (168 atoms): 343 to 419 s each on 8 vCPUs (AMD EPYC 9755, Intel Xeon).", "HSE06 relaxation and single point, in our DFT code (168 atoms): 876 s on 16 vCPUs (AMD EPYC 9755).", "the whole cell's rough r²SCAN force constants, by finite differences, in our DFT code, 4 runs (168 atoms): 156 to 210 s each on one H100.", "HSE06 relaxation and single point, in our DFT code, 2 runs (168 atoms): 24 to 31 s each on one H100."]}